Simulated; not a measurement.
{"formula": "RbLiGd2S4", "space_group": "Cmcm", "property": "altermagnetism and spin splitting", "method": {"name": "r²SCAN", "program": "dft", "known_error": "Its classing of a given order agreed with a second analysis for all 137 antiferromagnets in our tests, so it is as sure as the calculated order and structure."}, "notes": ["In the calculated order, spins are opposed in all of the Gd–Gd pairs at 4.04 Å and in none at 4.08 Å. The real crystal's pattern can be another.", "The remaining notes are on the crystal's structure and ground state.", "The gap in r²SCAN is typically 20 to 30% too narrow, by our tests.", "r²SCAN can choose the wrong magnetic order, or give one to a crystal that really has none."], "structure": {"cell": {"a": 4.083, "b": 13.694, "c": 14.069}, "sites": [["Rb", "4c", 0, 0.1063, 0.25], ["Li", "4c", 0, 0.8301, 0.25], ["Gd", "8f", 0, 0.366, 0.0604], ["S", "4a", 0, 0, 0], ["S", "4c", 0, 0.4185, 0.25], ["S", "8f", 0, 0.2601, 0.6062]], "relaxed_in": "r²SCAN", "starting_structure": "a guess, made by putting other elements into another crystal's structure, and relaxing or resizing it with learned potentials"}, "values": {"is_altermagnet": false, "largest_spin_moment_within_a_sphere_μB": 6.97, "best_other_order_less_best_altermagnet_meV_per_magnetic_atom": -2.7}, "ground_state": {"method": "r²SCAN", "program": "dft", "energy_above_hull_meV_per_atom": 0, "magnetic_order": "antiferromagnetic"}, "notes_on_the_results": {"notes": ["It isn't an altermagnet, since an inversion takes one spin's atoms to the other's, which makes the two spins' bands the same at every k-point. Of the orders that were searched, the best altermagnet lies 2.7 meV per Gd higher. That compares the best order of each sort on the structure and k-points of the search's rougher runs, and so leaves out what each gains by relaxing."]}}